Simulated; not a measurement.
{"series": "Ordered monolayers: R–C≡CH → RCC* + ½ H₂; bare Au(111); 4.58 molecules per nm²", "what_changes": "the tail", "about": "These values are gathered from the members' own records, and the series may have further members that aren't given here. A pair of members is compared in the methods that have both. The methods disagree on it if two put it in opposite orders, each by more than any stated margin, and it's otherwise too close to tell if one is within that margin. Signs are counted likewise. A percentage is null where the mean size is within the margin. Agreement between methods doesn't show that they're right.", "quantities": [{"quantity": "the energy of the equation, per molecule, in eV", "methods_and_checks": ["Plane-wave PAW DFT in VASP 6.6.1, at 0 K with no vibrations. rev-vdW-DF2 relaxed the structures, and r²SCAN+rVV10, optB88-vdW and BEEF-vdW are single points on those. These calculations missed our marks against measured monolayers, as their changes of work function are off by 69 to 87%, mostly too negative, and their energies are unchecked. A second, harder search of 55 random layers found a packing over 0.1 eV lower for 3 of them, by up to 0.3 eV (16%). It moved their changes of work function, which depend strongly on the packing, by about 0.14 eV (12%) on average, and by up to 1.6 eV."], "members": [{"member": "R = butyl", "rev-vdW-DF2": -0.08, "r²SCAN+rVV10": -0.14, "optB88-vdW": -0.14, "BEEF-vdW": 0.44}, {"member": "R = phenyl", "rev-vdW-DF2": -0.25, "r²SCAN+rVV10": -0.34, "optB88-vdW": -0.29, "BEEF-vdW": 0.29}, {"member": "R = octyl", "rev-vdW-DF2": -0.42, "r²SCAN+rVV10": -0.5, "optB88-vdW": -0.62, "BEEF-vdW": 0.2}, {"member": "R = dodecyl", "rev-vdW-DF2": -0.74, "r²SCAN+rVV10": -0.83, "optB88-vdW": -1.09, "BEEF-vdW": -0.01}, {"member": "R = octadecyl", "rev-vdW-DF2": -1.29, "r²SCAN+rVV10": -1.38, "optB88-vdW": -1.84, "BEEF-vdW": -0.45}], "agreement": {"margin": 0.1, "all methods": {"on_each_member's_sign": {"agree": 1, "disagree": 3, "too_close_to_tell": 1}, "on_each_pair's_order": {"agree": 9, "disagree": 0, "too_close_to_tell": 1}}, "r²SCAN+rVV10 against rev-vdW-DF2": {"on_each_member's_sign": {"agree": 4, "disagree": 0, "too_close_to_tell": 1}, "on_each_pair's_order": {"agree": 10, "disagree": 0}, "mean_difference": -0.082, "mean_absolute_difference_as_percent_of_the_mean_size": 14.7, "mean_absolute_difference_in_changes_between_members_as_percent_of_their_mean_size": 2.4}, "optB88-vdW against rev-vdW-DF2": {"on_each_member's_sign": {"agree": 4, "disagree": 0, "too_close_to_tell": 1}, "on_each_pair's_order": {"agree": 10, "disagree": 0}, "mean_difference": -0.24, "mean_absolute_difference_as_percent_of_the_mean_size": 43.2, "mean_absolute_difference_in_changes_between_members_as_percent_of_their_mean_size": 45.0}, "BEEF-vdW against rev-vdW-DF2": {"on_each_member's_sign": {"agree": 1, "disagree": 2, "too_close_to_tell": 2}, "on_each_pair's_order": {"agree": 9, "disagree": 0, "too_close_to_tell": 1}, "mean_difference": 0.65, "mean_absolute_difference_as_percent_of_the_mean_size": 116.9, "mean_absolute_difference_in_changes_between_members_as_percent_of_their_mean_size": 28.5}}}, {"quantity": "the change of work function, in eV", "methods_and_checks": ["Plane-wave PAW DFT in VASP 6.6.1, at 0 K with no vibrations. rev-vdW-DF2 relaxed the structures, and r²SCAN+rVV10, optB88-vdW and BEEF-vdW are single points on those. These calculations missed our marks against measured monolayers, as their changes of work function are off by 69 to 87%, mostly too negative, and their energies are unchecked. A second, harder search of 55 random layers found a packing over 0.1 eV lower for 3 of them, by up to 0.3 eV (16%). It moved their changes of work function, which depend strongly on the packing, by about 0.14 eV (12%) on average, and by up to 1.6 eV."], "members": [{"member": "R = butyl", "rev-vdW-DF2": -2.18, "r²SCAN+rVV10": -2.14, "optB88-vdW": -2.13, "BEEF-vdW": -1.99}, {"member": "R = phenyl", "rev-vdW-DF2": -2.05, "r²SCAN+rVV10": -2.0, "optB88-vdW": -2.01, "BEEF-vdW": -1.85}, {"member": "R = octyl", "rev-vdW-DF2": -2.19, "r²SCAN+rVV10": -2.16, "optB88-vdW": -2.14, "BEEF-vdW": -2.01}, {"member": "R = dodecyl", "rev-vdW-DF2": -2.21, "r²SCAN+rVV10": -2.18, "optB88-vdW": -2.16, "BEEF-vdW": -2.03}, {"member": "R = octadecyl", "rev-vdW-DF2": -2.19, "r²SCAN+rVV10": -2.16, "optB88-vdW": -2.15, "BEEF-vdW": -2.0}], "agreement": {"margin": 0.3, "all methods": {"on_each_member's_sign": {"agree": 5, "disagree": 0}, "on_each_pair's_order": {"agree": 0, "disagree": 0, "too_close_to_tell": 10}}, "r²SCAN+rVV10 against rev-vdW-DF2": {"on_each_member's_sign": {"agree": 5, "disagree": 0}, "on_each_pair's_order": {"agree": 0, "disagree": 0, "too_close_to_tell": 10}, "mean_difference": 0.036, "mean_absolute_difference_as_percent_of_the_mean_size": 1.7, "mean_absolute_difference_in_changes_between_members_as_percent_of_their_mean_size": null}, "optB88-vdW against rev-vdW-DF2": {"on_each_member's_sign": {"agree": 5, "disagree": 0}, "on_each_pair's_order": {"agree": 0, "disagree": 0, "too_close_to_tell": 10}, "mean_difference": 0.046, "mean_absolute_difference_as_percent_of_the_mean_size": 2.1, "mean_absolute_difference_in_changes_between_members_as_percent_of_their_mean_size": null}, "BEEF-vdW against rev-vdW-DF2": {"on_each_member's_sign": {"agree": 5, "disagree": 0}, "on_each_pair's_order": {"agree": 0, "disagree": 0, "too_close_to_tell": 10}, "mean_difference": 0.188, "mean_absolute_difference_as_percent_of_the_mean_size": 8.7, "mean_absolute_difference_in_changes_between_members_as_percent_of_their_mean_size": null}}}]}